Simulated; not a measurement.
{"formula": "Ta5Ga2Ge", "space_group": "I4/mcm", "property": "orbital make-up of the electronic states", "method": {"name": "r²SCAN, with Löwdin's projections of the states", "program": "our DFT code", "known_error": "In our tests on 61 crystals, our DFT code and VASP agreed within 0.05 eV on a centre and 1 point on a share nine times in ten, but another choice of orbitals often changes a share by 10 to 60% of itself, and typically moves a centre by 0.1 eV, or by 0.3 for an early metal's d and 0.7 for a metal's p."}, "notes": ["Our DFT code projects the states on free atoms' orbitals, made orthogonal by Löwdin's method, and our own script averages over energy, so counts and shares are approximate.", "A shell's centre is the mean energy of the middle 80% of its filled states, over all its element's atoms, and its marks are the means around their 10% and 90% points. Its count includes its share of the bonds, so a formally empty shell has one too.", "Energies are from the Fermi level, and states are counted down to −17 eV. A shell may have gaps between its marks, so its centre is a mean and needn't be a level. Weight in a distant band can pull a mark far out, and the centre too.", "Densities of states are of both spins, and are converged to about 5%, except beside narrow peaks and in dips. Those at the Fermi level are averaged over about 0.1 eV, so beside a steep edge they take in its tail.", "The rest of the states lies in shells that aren't named, such as most elements' outer s, or in no orbital, as between the atoms. Most metals' empty p shells aren't projected on, so their neighbours' counts and shares take in part of that weight.", "These states are calculated without spin–orbit coupling, which would split Ta 5d."], "structure": {"cell": {"a": 6.651, "c": 11.972}, "sites": [["Ta", "4c", 0, 0, 0], ["Ta", "16l", 0.1637, 0.6637, 0.1535], ["Ga", "8h", 0.3675, 0.8675, 0], ["Ge", "4a", 0, 0, 0.25]], "relaxed_in": "r²SCAN", "starting_structure": "a guess, made by putting other elements into another crystal's structure, and relaxing or resizing it with learned potentials"}, "values": {"filled_shells": {"Ta 5d": {"electrons_per_atom": 4.0, "centre_eV": -2.11, "lower_mark_eV": -5.6, "upper_mark_eV": -0.6}, "Ga 4s": {"electrons_per_atom": 1.0, "centre_eV": -7.38, "lower_mark_eV": -9.5, "upper_mark_eV": -3.2}, "Ga 4p": {"electrons_per_atom": 2.4, "centre_eV": -3.25, "lower_mark_eV": -7.2, "upper_mark_eV": -1.1}, "Ge 4s": {"electrons_per_atom": 1.3, "centre_eV": -9.64, "lower_mark_eV": -10.6, "upper_mark_eV": -6.1}, "Ge 4p": {"electrons_per_atom": 3.0, "centre_eV": -3.7, "lower_mark_eV": -5.8, "upper_mark_eV": -1.8}}, "states_at_the_fermi_level_per_eV_per_atom": 0.41, "mean_states_per_eV_per_atom_in_ranges_from_the_fermi_level": {"−1.5 to 0 eV": 0.85, "−0.3 to 0 eV": 0.52, "0 to 0.3 eV": 0.29, "0 to 1.5 eV": 0.32}, "shares_at_the_fermi_level_percent": {"Ta 5d": 81, "Ga 4p": 9, "Ge 4p": 2, "Ga 4s": 1, "the rest": 6}, "states_at_the_fermi_level_per_eV_per_atom_of_its_element": {"Ta 5d": 0.53, "Ga 4s": 0.014, "Ga 4p": 0.14, "Ge 4s": 0.014, "Ge 4p": 0.08}}, "ground_state": {"method": "r²SCAN", "program": "our DFT code", "energy_above_hull_meV_per_atom": 0, "magnetic_order": "none"}, "notes_on_the_results": {"notes": ["Within 1.5 eV of the Fermi level the density of states, per eV and atom and averaged over about 0.1 eV, is highest (1.33) at −1.20 eV. It stays above half of that from −2.12 to −0.58 eV, which reaches beyond those 1.5 eV. Within 1.5 eV of the Fermi level it is lowest (0.17) at +0.50 eV."]}, "run_times": {"this_property": ["Our DFT code, r²SCAN single point with density of states (16 atoms, 6×6×6 k-mesh, 12×12×12 k-mesh for the density of states): 27 s on 16 vCPUs (AMD EPYC)."]}}